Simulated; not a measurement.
{"series": "The wires of HfN (rock salt) along [100]", "what_changes": "the diameter, and with it the cross-section's shape and any surplus element", "about": "These values are gathered from the members' own records, and the series may have further members that aren't given here. A pair of members is compared in the methods that have both. The methods disagree on it if two put it in opposite orders, each by more than any stated margin, and it's otherwise too close to tell if one is within that margin. Signs are counted likewise. A percentage is null where the mean size is within the margin. Agreement between methods doesn't show that they're right.", "quantities": [{"quantity": "the ballistic conductance per area along [100], in 1/(fΩ m²)", "methods_and_checks": ["Plane-wave DFT in VASP, for perfect, free-standing cuts through the crystal, relaxed in r²SCAN in their shortest repeat, and scaled to each other method's lattice. PBEsol+SOC has spin–orbit coupling. Sizes are nominal. The ballistic conductance counts the open channels at 300 K, and isn't a resistivity. It hasn't been checked against measurements."], "members": [{"member": "0.44 nm, of Hf3N3", "note": "It has moments in r²SCAN, unlike the bulk in these runs. r²SCAN tends to overestimate a metal's moments, so they may be too large or spurious. Only r²SCAN's values are of a state with spin, as the other methods' final runs have none, which is part of their spread. In r²SCAN two starts ended in different states of the spins, and this is the lowest that we found.", "r²SCAN": 0.713, "PBEsol": 0.702, "RPBE": 0.696, "PBEsol+SOC": 0.704}, {"member": "0.62 nm, of Hf6N6", "r²SCAN": 1.27, "PBEsol": 1.29, "RPBE": 1.24, "PBEsol+SOC": 1.29}, {"member": "0.76 nm, of Hf9N9", "r²SCAN": 1.09, "PBEsol": 1.1, "RPBE": 1.03, "PBEsol+SOC": 1.13}, {"member": "1.02 nm, of Hf16N16", "r²SCAN": 0.817, "PBEsol": 0.995, "RPBE": 0.955, "PBEsol+SOC": 0.967}], "agreement": {"margin": 0.03, "all methods": {"on_each_member's_sign": {"agree": 4, "disagree": 0}, "on_each_pair's_order": {"agree": 6, "disagree": 0}}, "PBEsol against r²SCAN": {"on_each_member's_sign": {"agree": 4, "disagree": 0}, "on_each_pair's_order": {"agree": 6, "disagree": 0}, "mean_difference": 0.0493, "mean_absolute_difference_as_percent_of_the_mean_size": 5.6, "mean_absolute_difference_in_changes_between_members_as_percent_of_their_mean_size": 29.7}, "RPBE against r²SCAN": {"on_each_member's_sign": {"agree": 4, "disagree": 0}, "on_each_pair's_order": {"agree": 6, "disagree": 0}, "mean_difference": 0.00775, "mean_absolute_difference_as_percent_of_the_mean_size": 6.3, "mean_absolute_difference_in_changes_between_members_as_percent_of_their_mean_size": 31.2}, "PBEsol+SOC against r²SCAN": {"on_each_member's_sign": {"agree": 4, "disagree": 0}, "on_each_pair's_order": {"agree": 6, "disagree": 0}, "mean_difference": 0.0502, "mean_absolute_difference_as_percent_of_the_mean_size": 5.6, "mean_absolute_difference_in_changes_between_members_as_percent_of_their_mean_size": 25.6}}}, {"quantity": "the excess energy over the bulk and any surplus element, for the nominal surface, in J/m²", "methods_and_checks": ["Plane-wave DFT in VASP, for perfect, free-standing cuts through the crystal, relaxed in r²SCAN in their shortest repeat, and scaled to each other method's lattice. PBEsol+SOC has spin–orbit coupling. Sizes are nominal. The ballistic conductance counts the open channels at 300 K, and isn't a resistivity. It hasn't been checked against measurements."], "members": [{"member": "0.44 nm, of Hf3N3", "note": "It has moments in r²SCAN, unlike the bulk in these runs. r²SCAN tends to overestimate a metal's moments, so they may be too large or spurious. Only r²SCAN's values are of a state with spin, as the other methods' final runs have none, which is part of their spread. In r²SCAN two starts ended in different states of the spins, and this is the lowest that we found.", "r²SCAN": 2.54, "PBEsol": 2.67, "RPBE": 2.03}, {"member": "0.62 nm, of Hf6N6", "r²SCAN": 2.2, "PBEsol": 2.27, "RPBE": 1.71}, {"member": "0.76 nm, of Hf9N9", "r²SCAN": 2.15, "PBEsol": 2.21, "RPBE": 1.67}, {"member": "1.02 nm, of Hf16N16", "r²SCAN": 2.11, "PBEsol": 2.18, "RPBE": 1.65}], "agreement": {"margin": 0.03, "all methods": {"on_each_member's_sign": {"agree": 4, "disagree": 0}, "on_each_pair's_order": {"agree": 5, "disagree": 0, "too_close_to_tell": 1}}, "PBEsol against r²SCAN": {"on_each_member's_sign": {"agree": 4, "disagree": 0}, "on_each_pair's_order": {"agree": 5, "disagree": 0, "too_close_to_tell": 1}, "mean_difference": 0.0825, "mean_absolute_difference_as_percent_of_the_mean_size": 3.7, "mean_absolute_difference_in_changes_between_members_as_percent_of_their_mean_size": 15.7}, "RPBE against r²SCAN": {"on_each_member's_sign": {"agree": 4, "disagree": 0}, "on_each_pair's_order": {"agree": 5, "disagree": 0, "too_close_to_tell": 1}, "mean_difference": -0.485, "mean_absolute_difference_as_percent_of_the_mean_size": 21.6, "mean_absolute_difference_in_changes_between_members_as_percent_of_their_mean_size": 11.9}}}]}